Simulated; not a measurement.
{"formula": "Pt5Si", "space_group": "C2/m", "property": "Bader charges", "method": {"name": "r²SCAN, with Bader's analysis of the density", "program": "our DFT code", "known_error": "In our tests on over 100 crystals, our DFT code's and VASP's mean charges of an element differed by 0.01 e in the median, and by about 0.3 e at most, in perchlorates, where our DFT code's match a calculation with all the electrons."}, "notes": ["Sites are numbered by element in the order of the structure's list, and are given only where an element's atoms differ by 0.05 e or more.", "A Bader charge is not an oxidation state: in a salt it's usually smaller, and in an alloy it also counts how the atoms share the space.", "Our own script averages the atoms' charges, and gives any maximum of the density on a bond between two like atoms of a non-metal or metalloid to those atoms.", "Electrons between the atoms, as in an electride, count as an atom's unless the density has a maximum there.", "The values leave out spin–orbit coupling."], "caution": "The crystal's structure or ground state is in some doubt; see the notes after the results.", "structure": {"cell": {"a": 9.167, "b": 3.965, "c": 5.61, "beta": 116.76}, "sites": [["Pt", "2a", 0, 0, 0], ["Pt", "4i", 0.3848, 0, 0.2189], ["Pt", "4i", 0.2902, 0, 0.6848], ["Si", "2c", 0, 0, 0.5]], "relaxed_in": "r²SCAN", "starting_structure": "a guess, made by putting other elements into a known structure and scaling its cell"}, "values": {"mean_charges_e": {"Pt": -0.35, "Si": 1.73}, "charges_of_unlike_sites_e": {"Pt1": -0.16, "Pt2": -0.43, "Pt3": -0.36}, "mean_basin_volumes_Å3": {"Pt": 16.7, "Si": 7.4}}, "ground_state": {"method": "r²SCAN", "program": "our DFT code", "energy_above_hull_meV_per_atom": 123, "magnetic_order": "none"}, "notes_on_the_results": {"notes": ["The remaining notes are on the crystal's structure and ground state.", "The crystal's relaxation moved far from the starting structure."]}, "run_times": {"this_property": ["Our DFT code, r²SCAN single point with Bader charges (6 atoms, 972 k-points): 33 s on 4 vCPUs (AMD EPYC)."]}}